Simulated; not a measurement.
{"formula": "Ca10(PO4)6Te", "space_group": "P-3", "property": "orbital make-up of the electronic states", "method": {"name": "r²SCAN, with Löwdin's projections of the states", "program": "our DFT code", "known_error": "In our tests on 61 crystals, our DFT code and VASP agreed within 0.05 eV on a centre and 1 point on a share nine times in ten, but another choice of orbitals often changes a share by 10 to 60% of itself, and typically moves a centre by 0.1 eV, or by 0.3 for an early metal's d and 0.7 for a metal's p."}, "notes": ["Our DFT code projects the states on free atoms' orbitals, made orthogonal by Löwdin's method, and our own script averages over energy, so counts and shares are approximate.", "A shell's centre is the mean energy of the middle 80% of its filled states, over all its element's atoms, and its marks are the means around their 10% and 90% points. Its count includes its share of the bonds, so a formally empty shell has one too.", "What a shell has below the lowest energy that is counted, as in the 2s bands of N, O and F, is left out, so its count can be short.", "Energies are from the valence-band top, and states are counted down to −12 eV, or −17 for Te 5s. A shell may have gaps between its marks, so its centre is a mean and needn't be a level. Weight in a distant band can pull a mark far out, and the centre too.", "The shares of the highest filled and the lowest empty state are means over any states that are degenerate with them. Those within 0.3 eV can differ, since a flatter band nearby can outweigh that state.", "The rest of the states lies in shells that aren't named, such as most elements' outer s, or in no orbital, as between the atoms. At the lowest empty state it is so large that the named shells are a poor description. Most metals' empty p shells aren't projected on, so their neighbours' counts and shares take in part of that weight.", "The empty d shell of Ca is projected on for the shares, and not for the counts.", "The d shell of Ca is wide enough to take in part of the neighbours' states, so its weight in the filled states can be too high.", "These states are calculated without spin–orbit coupling, which would split Te 5p.", "The remaining notes are on the crystal's structure and ground state.", "The gap in r²SCAN is typically 20 to 30% too narrow, by our tests.", "With spin–orbit coupling a gap in r²SCAN is usually too narrow, so it needn't be nearer the real one than the gap without."], "caution": "The crystal's structure or ground state is in some doubt; see the notes after the results.", "values": {"filled_shells": {"P 3p": {"electrons_per_atom": 1.0, "centre_eV": -6.33, "lower_mark_eV": -6.8, "upper_mark_eV": -4.8}, "O 2p": {"electrons_per_atom": 5.2, "centre_eV": -4.02, "lower_mark_eV": -7.0, "upper_mark_eV": -2.1}, "Te 5s": {"electrons_per_atom": 1.8, "centre_eV": -9.09, "lower_mark_eV": -9.2, "upper_mark_eV": -8.6}, "Te 5p": {"electrons_per_atom": 5.4, "centre_eV": -0.29, "lower_mark_eV": -1.7, "upper_mark_eV": 0.0}}, "shares_within_0.3_eV_of_the_valence_band_top_percent": {"Te 5p": 72, "O 2p": 13, "Ca 3d": 10, "the rest": 5}, "shares_within_0.3_eV_of_the_conduction_band_bottom_percent": {"Ca 3d": 55, "O 2p": 4, "P 3p": 3, "Te 5s": 1, "the rest": 36}, "shares_of_the_highest_filled_state_percent": {"Te 5p": 74, "O 2p": 14, "Ca 3d": 8, "the rest": 4}, "shares_of_the_lowest_empty_state_percent": {"Ca 3d": 46, "P 3p": 2, "O 2p": 2, "Te 5s": 2, "the rest": 47}}, "structure": {"cell": {"a": 9.58, "c": 6.847}, "sites": [["Ca", "2d", "1/3", "2/3", 0.0098], ["Ca", "2d", "1/3", "2/3", 0.5187], ["Ca", "6g", 0.0176, 0.273, 0.7398], ["P", "6g", 0.0302, 0.4024, 0.2476], ["O", "6g", 0.0735, 0.3096, 0.3977], ["O", "6g", 0.0965, 0.3964, 0.0461], ["O", "6g", 0.1171, 0.5838, 0.3031], ["O", "6g", 0.1548, 0.6706, 0.7523], ["Te", "1a", 0, 0, 0]], "relaxed_in": "r²SCAN", "starting_structure": "a guess, made by putting other elements into another crystal's structure, and relaxing or resizing it with learned potentials"}, "ground_state": {"method": "r²SCAN", "program": "our DFT code", "energy_above_hull_meV_per_atom": 0, "magnetic_order": "none"}, "notes_on_the_results": {"notes": ["The remaining notes are on the crystal's structure and ground state.", "The ground state's band edges weren't searched for again with spin–orbit coupling, so its gap with that may be too wide."]}, "run_times": {"this_property": ["Our DFT code, r²SCAN single point with density of states, 2 runs (41 atoms, 36 k-points, 392-point k-mesh for the density of states): 70 to 82 s each on 16 vCPUs (AMD EPYC).", "Of these, the runs added for the analysis of the shells (methods run: r²SCAN) used 19 vCPU-minutes.", "Of these, the runs added for the analysis of the band edges (methods run: r²SCAN) used 22 vCPU-minutes.", "A calculation may also rest on runs that weren't added for it."]}}